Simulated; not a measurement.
{"formula": "Ag3F4", "space_group": "I-42d", "property": "effective masses", "method": {"name": "r²SCAN without spin–orbit coupling or phonons, as the bare bands' conductivity masses, averaged over each edge's carriers at 300 K", "program": "The DFT code and BoltzTraP2 26.3.1"}, "notes": ["A carrier's mass is the harmonic mean over directions.", "The distance to the next band is the least at one k-point, among the states within 0.1 eV of the edge.", "A density-of-states mass is that of one band with both spins which would hold as many carriers.", "The moments are held in their order, which a real crystal may have lost at 300 K. Another order, even of nearly the same energy, can halve or double a heavy mass.", "Coordinates of k are in the reciprocal axes of the conventional cell.", "The remaining notes are on the crystal's structure and ground state.", "r²SCAN can choose the wrong magnetic order, or give one to a crystal that really has none."], "caution": "Some of these results are doubtful; see the notes after them.", "structure": {"cell": {"a": 6.901, "c": 7.927}, "sites": [["Ag", "4a", 0, 0, 0], ["Ag", "8d", 0.4206, 0.25, 0.125], ["F", "16e", 0.0574, 0.1974, 0.2948]], "relaxed_in": "r²SCAN", "starting_structure": "a guess, made by putting other elements into another crystal's structure, and relaxing or resizing it with learned potentials"}, "values": {"electron_mass_mₑ": 6.3, "electron_masses_by_direction_mₑ": {"in the ab plane": 7.4, "along c": 4.9}, "electron_density_of_states_mass_mₑ": 6.3, "effective_density_of_conduction_states_at_300_K_per_cm3": 4e+20, "conduction_bottom_at": "near k = (0, 0, 0.55)", "distance_to_the_next_conduction_band_of_its_spin_eV": 0.05, "distance_to_the_conduction_bottom_of_the_other_spin_eV": 0.95, "hole_mass_mₑ": 3.0, "hole_masses_by_direction_mₑ": {"in the ab plane": 2.2, "along c": 14}, "hole_density_of_states_mass_mₑ": 2.4, "effective_density_of_valence_states_at_300_K_per_cm3": 9.4e+19, "valence_top_at": "Γ", "distance_to_the_next_valence_band_of_its_spin_eV": 0.14, "distance_to_the_valence_top_of_the_other_spin_eV": 0.22}, "ground_state": {"method": "r²SCAN", "program": "dft", "energy_above_hull_meV_per_atom": 0, "magnetic_order": "ferromagnetic"}, "notes_on_the_results": {"notes": ["The gap of these bands, 0.36 eV, is well under HSE06's, 1.49, so their edges may be other states than the real ones, or have other shapes.", "The remaining notes are on the crystal's structure and ground state.", "Learned potentials relaxed some other structures of this formula and put them higher, and DFT didn't calculate them, so one may still be lower.", "Without a U, the gap in r²SCAN of a compound with moments on an open d shell can be several times too narrow."], "on_the_method": {"known_error": "We have no test on magnets or on bands as narrow as its electrons' and holes', whose masses depend strongly on the functional, and whose real carriers often hop as small polarons."}}, "run_times": {"this_property": ["r²SCAN single point with band energies, 5 runs (14 atoms, 256 k-points, spin-polarised): from 17 s (bands at 13 k-points) to 63 s (bands at 320 k-points) on 16 vCPUs (AMD EPYC), summing to 3.3 min.", "r²SCAN single point with band energies (14 atoms, 256 k-points, bands at 2 k-points, spin-polarised): 35 s on 4 vCPUs (AMD EPYC).", "BoltzTraP2, band interpolation and Boltzmann transport (14 atoms, 10 bands, 222 irreducible k-points): 10 s on 4 vCPUs (AMD EPYC).", "Together these used 56 vCPU-minutes."]}}